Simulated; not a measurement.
{"material": "P6₃/mmc V₂AlC(0001) on P4mm PbTiO₃(100)", "family": "metals on semiconductors and insulators", "design": {"substrate": "PbTiO3", "film": "V2AlC", "fit": 1}, "method": "One abrupt interface between two stoichiometric slabs in vacuum, at 0 K, with the film strained to the substrate. Indices are on the axes of each space group's standard setting. Each crystal was relaxed beforehand in r²SCAN+rVV10 in VASP. The learned potential PET-MAD ranked its faces and endings, and with D3 chose the arrangement, and but for magnetic metals and some other magnets set the film's thinning and inner displacements and each slab's far face, which DFT holds as they are. r²SCAN+rVV10 in our DFT code (PAW, 480 eV, dipole correction) relaxed up to 6 Å on each side of the interface, and the same atoms of each slab alone, for up to three pairs of endings. The values are those of the pair with the highest work of separation less the cost of its two cuts, which is the potential's less what the bare slabs gain in DFT. Band edges are those of the unstrained bulk crystals in HSE06, plus any spin–orbit shift from r²SCAN in VASP, lined up by the atoms' potentials in each slab's middle, and followed to the interface along any field there.", "check_against_measurements": {"summary": "The barriers were compared with published measurements on 249 pairs, whatever face was measured and with a pair's two barriers related by its measured gap, and were 0.45 eV off for electrons and 0.53 for holes (root mean square), with the largest misses on wide gaps. Their differences between two substrates under one metal beat predicting none, though for electrons only narrowly without the gaps of over 5 eV, but those between two metals on one substrate didn't: they were 0.44 eV off against 0.38, though 70% of those measured at 0.2 eV or more had the right sign. The works were compared with those of 62 pairs, mostly from liquid drops on ceramics or glass and then raised by 28% (the median by which the solid metals' calculated surface energies exceed their liquids' measured surface tensions), and were 0.76 J/m² too high on average, most of all on nitrides, SiC and diamond, and their differences were worse than predicting none (1.04 against 0.54 J/m²). The dipole is unchecked. Where two metals' barriers were calculated to differ by 0.65 eV or more, the measured difference was typically a third of that, so a ranking of metals is the calculation's, and may not hold in real contacts. The 25 electron barriers that were calculated at 0.6 eV or less, with 1.5 eV or more for holes, were 0.5 eV too low on average. About a fifth of the library was added after this comparison: most of its magnets, ordered alloys and semimetals, every crystal of over 24 atoms, and those with Pr, Nd or a noble gas. Eleven electron barriers with those metals, seven of them Cr's, were then 0.77 eV off, or 0.43 without Cr on BN, which was 2.2 eV too low. Three more were stopped unfinished.", "properties": {"electron barrier": {"bar": "missed, with an error in a change of substrate of 0.63 eV, against a bar of 0.40 and 1.31 for predicting no change", "least_change_taken_as_resolved": "0.65 eV"}, "hole barrier": {"bar": "missed, with an error in a change of substrate of 0.80 eV, against a bar of 0.40 and 1.71 for predicting no change", "least_change_taken_as_resolved": "0.8 eV"}}, "failed": {"a barrier's change between two metals on one substrate": "an error of 0.44 eV, against a bar of 0.40 and 0.38 for predicting no change", "work of separation": "an error in a change of 1.04 J/m², against a bar of 0.45 and 0.54 for predicting no change"}}, "known_limit": "Against measurements of liquid metals on crystals with a gap, this method's works of separation did worse than predicting no change. They are those of ideal, clean faces, and can be many times the measured ones, above all on diamond, SiC and nitrides.", "warnings": ["Nothing tests how far the two crystals would react in time, or whether this interface could be grown. Other faces, endings or oxygen contents can give very different values."], "caution": "Some of these results are doubtful; see the notes after them.", "substrate": {"formula": "PbTiO3", "space_group": "P4mm", "lattice_lengths_A": [3.895, 3.895, 4.133], "face": "(100)", "cells_in_the_ending": 1, "outer_planes_before_relaxing": "TiO₂, PbO at 1.9 Å", "on_the_relaxed_bare_face": "each element's outermost atom lies at a depth of 0.0 Å for O, 0.2 Å for Ti and 1.8 Å for Pb", "hse06_gap_eV": 2.86, "r2scan_rvv10_gap_without_spin_orbit_coupling_eV": 2.0, "spin_orbit_coupling_included": true, "bare_ionisation_energy_eV": 6.13, "bare_electron_affinity_eV": 3.27}, "film": {"formula": "V2AlC", "space_group": "P6_3/mmc", "lattice_lengths_A": [2.88, 2.88, 13.097], "face": "(0001)", "cells_in_the_ending": 1, "outer_planes_before_relaxing": "V, C at 1.1 Å, V at 2.3 Å", "on_the_relaxed_bare_face": "each element's outermost atom lies at a depth of 0.0 Å for V, 1.1 Å for C and 4.4 Å for Al", "note": "The lattice lengths are the unstrained crystal's, and the bare levels the strained film's.", "bare_work_function_eV": 4.88}, "fit": "9 cells of V₂AlC(0001) on 4 of PbTiO₃(100), with [2-1-10] along [001], in 64.4 Å² and 172 atoms; the film is strained by +4.1% and −4.3% in the plane and +0.2% along its normal", "values": {"electron_barrier_eV": 0.18, "hole_barrier_eV": 2.67, "work_of_separation_J_per_m2": 2.8, "shortest_distance_across_A": 2.02, "interface_dipole_eV": 1.43}, "standard_errors": {"electron_barrier_eV": 0.2, "hole_barrier_eV": 0.2, "interface_dipole_eV": 0.2}, "definitions": {"electron_barrier_eV": "The substrate's conduction edge less the Fermi level.", "hole_barrier_eV": "The Fermi level less the substrate's valence edge.", "work_of_separation_J_per_m2": "The energy to part the interface into two relaxed slabs, with the film still strained.", "shortest_distance_across_A": "The shortest distance between an atom of the substrate and one of the film.", "interface_dipole_eV": "How far joining raises the film's levels against the substrate's, from where a common vacuum level puts them.", "standard_errors": "Rough allowances for tied endings, a field in a slab, charge in r²SCAN's bands or a semimetal's gap on the k-mesh. They aren't statistical, and leave out the method's own error."}, "search": ["the learned potential PET-MAD, with D3's dispersion, relaxed 32 placings of 4 pairs of endings, and has a work of separation of 3.42 J/m² for this one", "PbTiO₃ ends, before relaxing and in one cell of its face, in TiO₂, PbO at 1.9 Å", "V₂AlC ends, before relaxing and in one cell of its face, in V, C at 1.1 Å, V at 2.3 Å"], "other_endings": ["in the same DFT with PbTiO₃ ending in PbO, TiO₂ at 1.9 Å, which ranks 1.01 J/m² behind: electron barrier 0.31 eV, hole barrier 2.55 eV, dipole +2.29 eV and work of separation 1.80 J/m², with a bare ionisation energy of 5.13 eV for PbTiO₃ and V–O nearest across (its joined cell's furthest atom, of O, moved 1.63 Å; less sure, for charge in r²SCAN's own bands, a rearranged joined cell and the start of a reaction or of mixing)"], "bonding": "shortest distance across 2.02 Å (V–O, the film's atom first); contacts within 1.17 times their covalent radii and 0.7 Å of both atoms' shortest: V–O 21.7 per nm² at 2.02–2.30 Å, V–Ti 6.2 per nm² at 2.39–2.51 Å", "structure": {"cell_A": [[0.0, 8.266, 0.0], [-7.791, -4.133, 0.0], [0.0, 0.0, 44.8]], "symbols": "Pb O Ti O O Pb O Ti O O Pb O Ti O O Pb O Ti O O Pb O Ti O O Pb O Ti O O Pb O Ti O O Pb O Ti O O Pb O Ti O O Pb O Ti O O Pb O Ti O O Pb O Ti O O Pb O Ti O O Pb O Ti O O Pb O Ti O O Pb O Ti O O Pb O Ti O O Pb O Ti O O Pb O Ti O O Pb O Ti O O Al V C V Al V C V Al V C V Al V C V Al V C V Al V C V Al V C V Al V C V Al V C V Al V C V Al V C V Al V C V Al V C V Al V C V Al V C V Al V C V Al V C V Al V C V", "substrate_atoms": 100, "positions_from_the_learned_potential_A": [[-3.89, -0.17, 7.13], [-1.95, 2.58, 7.12], [-1.94, 2.21, 8.96], [-1.95, 0.44, 8.98], [-3.9, 2.58, 9.0], [-3.89, -0.01, 10.99], [-1.95, 2.56, 10.97], [-1.95, 2.23, 12.9], [-1.95, 0.44, 12.9], [-3.9, 2.54, 12.9], [-3.9, 0.02, 14.85], [-1.95, 2.54, 14.85], [-1.95, 2.23, 16.8], [-1.95, 0.44, 16.8], [-3.9, 2.54, 16.8], [-3.9, 0.02, 18.75], [-1.95, 2.54, 18.75], [-1.94, 2.27, 20.67], [-1.96, 0.46, 20.78], [-3.89, 2.56, 20.78], [-3.92, 0.08, 22.44], [-1.9, 2.65, 22.67], [-1.95, 2.07, 24.55], [-1.56, 0.28, 24.7], [-3.88, 2.11, 24.66], [-3.89, 3.96, 7.13], [-1.95, 6.71, 7.12], [-1.94, 6.35, 8.96], [-1.95, 4.57, 8.98], [-3.9, -1.55, 9.0], [-3.89, 4.12, 10.99], [-1.95, 6.69, 10.97], [-1.95, 6.36, 12.9], [-1.95, 4.58, 12.9], [-3.9, -1.59, 12.9], [-3.9, 4.15, 14.85], [-1.95, 6.68, 14.85], [-1.95, 6.36, 16.8], [-1.95, 4.58, 16.8], [-3.9, -1.59, 16.8], [-3.9, 4.15, 18.75], [-1.95, 6.68, 18.75], [-1.94, 6.37, 20.69], [-1.97, 4.56, 20.71], [-3.89, -1.6, 20.75], [-3.87, 4.19, 22.56], [-1.85, 6.57, 22.65], [-2.0, 6.67, 24.61], [-2.23, 4.65, 25.34], [-3.89, -1.34, 24.69], [-7.78, 3.96, 7.13], [-5.85, -1.55, 7.12], [-5.84, -1.92, 8.96], [-5.85, 4.57, 8.98], [-0.0, 2.58, 9.0], [-7.78, 4.12, 10.99], [-5.85, -1.57, 10.97], [-5.84, -1.9, 12.9], [-5.84, 4.58, 12.9], [0.0, 2.54, 12.9], [0.0, 0.02, 14.85], [-5.84, -1.59, 14.85], [-5.84, -1.9, 16.8], [-5.84, 4.58, 16.8], [0.0, 2.54, 16.8], [0.0, 0.02, 18.75], [-5.84, -1.59, 18.75], [-5.86, -1.9, 20.68], [-5.83, 4.56, 20.7], [-0.01, 2.55, 20.69], [-7.73, -4.04, 22.52], [-5.93, -1.7, 22.63], [-5.79, -1.6, 24.59], [-5.71, 4.62, 25.22], [-0.04, 2.54, 25.09], [-7.78, -0.17, 7.13], [-5.85, 2.58, 7.12], [-5.84, 2.21, 8.96], [-5.85, 0.44, 8.98], [-0.0, 6.71, 9.0], [-7.78, -0.01, 10.99], [-5.85, 2.56, 10.97], [-5.84, 2.23, 12.9], [-5.84, 0.44, 12.9], [0.0, 6.68, 12.9], [0.0, 4.15, 14.85], [-5.84, 2.54, 14.85], [-5.84, 2.23, 16.8], [-5.84, 0.44, 16.8], [0.0, 6.68, 16.8], [0.0, 4.15, 18.75], [-5.84, 2.54, 18.75], [-5.85, 2.27, 20.67], [-5.83, 0.46, 20.79], [-7.78, 2.55, 20.69], [-0.04, 4.22, 22.56], [-5.9, 2.65, 22.66], [-5.81, 2.14, 24.54], [-6.07, 0.31, 24.6], [-7.74, 2.32, 25.14], [-2.22, 4.51, 37.68], [-1.34, 3.13, 35.48], [-3.06, 3.13, 34.35], [-2.19, 4.51, 33.22], [-1.29, 3.13, 31.07], [-2.19, 4.5, 28.93], [-3.08, 3.17, 27.76], [-1.33, 3.17, 26.67], [-2.22, -1.0, 37.68], [-1.34, 5.89, 35.48], [-3.06, 5.89, 34.35], [-2.19, -1.0, 33.22], [-1.29, 5.89, 31.07], [-2.21, -1.01, 28.93], [-3.08, 5.86, 27.81], [-1.31, 5.85, 26.75], [-2.22, 1.75, 37.68], [-1.34, 0.38, 35.48], [-3.06, 0.38, 34.35], [-2.19, 1.76, 33.22], [-1.29, 0.37, 31.07], [-2.21, 1.78, 28.9], [-3.1, 0.38, 27.77], [-1.44, 0.35, 26.72], [-7.42, 1.75, 37.68], [-6.53, 0.38, 35.48], [-0.47, 4.51, 34.35], [-7.38, 1.76, 33.22], [-6.48, 0.37, 31.07], [-7.37, 1.76, 28.92], [-0.39, 4.5, 27.79], [-6.41, 0.35, 26.65], [-7.42, -3.76, 37.68], [-6.53, 3.13, 35.48], [-0.47, 7.27, 34.35], [-7.38, -3.76, 33.22], [-6.48, 3.13, 31.07], [-7.39, -3.75, 28.93], [-0.48, 7.28, 27.82], [-6.55, 3.2, 26.68], [-7.42, -1.0, 37.68], [-6.53, -2.38, 35.48], [-0.47, 1.75, 34.35], [-7.38, -1.0, 33.22], [-6.48, -2.38, 31.07], [-7.39, -1.0, 28.93], [-0.51, 1.74, 27.81], [-6.58, -2.45, 26.72], [-4.82, 3.13, 37.68], [-3.94, 1.75, 35.48], [-5.66, 1.75, 34.35], [-4.79, 3.13, 33.22], [-3.88, 1.75, 31.07], [-4.78, 3.13, 28.92], [-5.67, 1.77, 27.77], [-3.93, 1.81, 26.66], [-4.82, -2.38, 37.68], [-3.94, 4.51, 35.48], [-5.66, 4.51, 34.35], [-4.79, -2.38, 33.22], [-3.88, 4.51, 31.07], [-4.79, -2.38, 28.94], [-5.66, 4.51, 27.88], [-3.99, 4.54, 26.63], [-4.82, 0.38, 37.68], [-3.94, -1.0, 35.48], [-5.66, -1.0, 34.35], [-4.79, 0.38, 33.22], [-3.88, -1.0, 31.07], [-4.78, 0.39, 28.91], [-5.68, -1.02, 27.8], [-3.94, -1.05, 26.7]], "relaxed_positions_A": [[-3.89, -0.17, 7.13], [-1.95, 2.58, 7.12], [-1.94, 2.21, 8.96], [-1.95, 0.44, 8.98], [-3.9, 2.58, 9.0], [-3.89, -0.01, 10.99], [-1.95, 2.56, 10.97], [-1.95, 2.23, 12.9], [-1.95, 0.44, 12.9], [-3.9, 2.54, 12.9], [-3.9, 0.02, 14.85], [-1.95, 2.54, 14.85], [-1.95, 2.23, 16.8], [-1.95, 0.44, 16.8], [-3.9, 2.54, 16.8], [-3.9, 0.02, 18.75], [-1.95, 2.54, 18.75], [-1.93, 2.28, 20.68], [-1.96, 0.47, 20.79], [-3.9, 2.57, 20.78], [-3.89, 0.05, 22.49], [-1.92, 2.65, 22.68], [-1.97, 2.07, 24.58], [-1.64, 0.27, 24.68], [-3.91, 2.17, 24.69], [-3.89, 3.96, 7.13], [-1.95, 6.71, 7.12], [-1.94, 6.35, 8.96], [-1.95, 4.57, 8.98], [-3.9, -1.55, 9.0], [-3.89, 4.12, 10.99], [-1.95, 6.69, 10.97], [-1.95, 6.36, 12.9], [-1.95, 4.58, 12.9], [-3.9, -1.59, 12.9], [-3.9, 4.15, 14.85], [-1.95, 6.68, 14.85], [-1.95, 6.36, 16.8], [-1.95, 4.58, 16.8], [-3.9, -1.59, 16.8], [-3.9, 4.15, 18.75], [-1.95, 6.68, 18.75], [-1.94, 6.35, 20.7], [-1.97, 4.56, 20.71], [-3.9, -1.59, 20.76], [-3.89, 4.13, 22.59], [-1.85, 6.6, 22.64], [-1.98, 6.64, 24.63], [-2.16, 4.65, 25.36], [-3.89, -1.35, 24.7], [-7.78, 3.96, 7.13], [-5.85, -1.55, 7.12], [-5.84, -1.92, 8.96], [-5.85, 4.57, 8.98], [-0.0, 2.58, 9.0], [-7.78, 4.12, 10.99], [-5.85, -1.57, 10.97], [-5.84, -1.9, 12.9], [-5.84, 4.58, 12.9], [0.0, 2.54, 12.9], [0.0, 0.02, 14.85], [-5.84, -1.59, 14.85], [-5.84, -1.9, 16.8], [-5.84, 4.58, 16.8], [0.0, 2.54, 16.8], [0.0, 0.02, 18.75], [-5.84, -1.59, 18.75], [-5.85, -1.91, 20.69], [-5.83, 4.56, 20.71], [-0.01, 2.56, 20.7], [-7.77, -4.08, 22.56], [-5.95, -1.66, 22.64], [-5.78, -1.68, 24.62], [-5.77, 4.63, 25.24], [-0.07, 2.48, 25.08], [-7.78, -0.17, 7.13], [-5.85, 2.58, 7.12], [-5.84, 2.21, 8.96], [-5.85, 0.44, 8.98], [-0.0, 6.71, 9.0], [-7.78, -0.01, 10.99], [-5.85, 2.56, 10.97], [-5.84, 2.23, 12.9], [-5.84, 0.44, 12.9], [0.0, 6.68, 12.9], [0.0, 4.15, 14.85], [-5.84, 2.54, 14.85], [-5.84, 2.23, 16.8], [-5.84, 0.44, 16.8], [0.0, 6.68, 16.8], [0.0, 4.15, 18.75], [-5.84, 2.54, 18.75], [-5.86, 2.27, 20.68], [-5.84, 0.46, 20.78], [-7.79, 2.56, 20.69], [-0.01, 4.17, 22.58], [-5.88, 2.64, 22.67], [-5.85, 2.08, 24.56], [-6.11, 0.27, 24.65], [-7.75, 2.39, 25.08], [-2.18, 4.52, 37.73], [-1.3, 3.14, 35.53], [-3.02, 3.14, 34.4], [-2.15, 4.52, 33.27], [-1.25, 3.14, 31.12], [-2.16, 4.51, 28.96], [-3.06, 3.16, 27.77], [-1.3, 3.19, 26.68], [-2.18, -0.99, 37.73], [-1.3, 5.9, 35.53], [-3.02, 5.9, 34.4], [-2.15, -0.99, 33.27], [-1.25, 5.9, 31.12], [-2.19, -1.01, 28.95], [-3.06, 5.88, 27.82], [-1.26, 5.85, 26.76], [-2.18, 1.77, 37.73], [-1.3, 0.39, 35.53], [-3.02, 0.39, 34.4], [-2.15, 1.77, 33.27], [-1.25, 0.39, 31.12], [-2.2, 1.79, 28.93], [-3.08, 0.39, 27.81], [-1.43, 0.36, 26.74], [-7.38, 1.77, 37.73], [-6.49, 0.39, 35.53], [-0.43, 4.52, 34.4], [-7.35, 1.77, 33.27], [-6.44, 0.39, 31.12], [-7.34, 1.77, 28.97], [-0.35, 4.5, 27.83], [-6.39, 0.35, 26.74], [-7.38, -3.74, 37.73], [-6.49, 3.14, 35.53], [-0.43, 7.28, 34.4], [-7.35, -3.74, 33.27], [-6.44, 3.14, 31.12], [-7.38, -3.75, 28.96], [-0.48, 7.29, 27.86], [-6.55, 3.2, 26.69], [-7.38, -0.99, 37.73], [-6.49, -2.37, 35.53], [-0.43, 1.77, 34.4], [-7.35, -0.99, 33.27], [-6.44, -2.37, 31.12], [-7.37, -1.01, 28.98], [-0.51, 1.75, 27.85], [-6.61, -2.41, 26.74], [-4.78, 3.14, 37.73], [-3.9, 1.77, 35.53], [-5.62, 1.77, 34.4], [-4.75, 3.14, 33.27], [-3.84, 1.76, 31.12], [-4.76, 3.14, 28.95], [-5.64, 1.78, 27.83], [-3.95, 1.8, 26.68], [-4.78, -2.37, 37.73], [-3.9, 4.52, 35.53], [-5.62, 4.52, 34.4], [-4.75, -2.37, 33.27], [-3.84, 4.52, 31.12], [-4.77, -2.38, 28.98], [-5.66, 4.52, 27.91], [-4.02, 4.55, 26.71], [-4.78, 0.39, 37.73], [-3.9, -0.99, 35.53], [-5.62, -0.99, 34.4], [-4.75, 0.39, 33.27], [-3.84, -0.99, 31.12], [-4.76, 0.39, 28.97], [-5.66, -1.02, 27.87], [-3.95, -1.03, 26.73]], "largest_force_eV_per_A": 0.044}, "notes_on_the_results": {"warnings": ["The Fermi level has reached r²SCAN's own conduction band, whose carriers hold it back, so the barriers are less sure. The edges are read just behind the relaxed atoms."]}, "run_times": ["structure search with the learned potential PET-MAD and D3 (172 atoms): 679 s on 16 vCPUs (AMD EPYC).", "r²SCAN+rVV10 potentials and edges of a bulk crystal in our DFT code (5 atoms): 4 s on 16 vCPUs (AMD EPYC).", "HSE06 band edges of a bulk crystal in our DFT code (5 atoms): 10 s on 16 vCPUs (AMD EPYC).", "r²SCAN+rVV10 relaxation of a slab in our DFT code, 5 runs (72 to 172 atoms): 44 to 487 s each on 16 vCPUs (AMD EPYC, Intel Xeon).", "r²SCAN+rVV10 single point of a slab in our DFT code, 2 runs (172 atoms): 223 to 390 s each on 60 vCPUs (AMD EPYC, Intel Xeon).", "r²SCAN+rVV10 single point of a slab in our DFT code, 3 runs (72 to 100 atoms): 100 to 271 s each on 16 vCPUs (Intel Xeon)."]}